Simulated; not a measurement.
{"series": "Ordered monolayers: R–OH → RO* + H*; bare monoclinic ZrO₂(-111); 2.25 molecules per nm²", "what_changes": "the tail", "about": "These values are gathered from the members' own records, and the series may have further members that aren't given here. A pair of members is compared in the methods that have both. The methods disagree on it if two put it in opposite orders, each by more than any stated margin, and it's otherwise too close to tell if one is within that margin. Signs are counted likewise. A percentage is null where the mean size is within the margin. Agreement between methods doesn't show that they're right.", "quantities": [{"quantity": "the energy of the equation, per molecule, in eV", "methods_and_checks": ["Plane-wave PAW DFT in VASP 6.6.1, at 0 K with no vibrations. rev-vdW-DF2 relaxed the structures, and r²SCAN+rVV10, optB88-vdW and BEEF-vdW are single points on those. These calculations missed our marks against measured monolayers, as their changes of work function are off by 69 to 87%, mostly too negative, and their energies are unchecked. A second, harder search of 55 random layers found a packing over 0.1 eV lower for 3 of them, by up to 0.3 eV (16%). It moved their changes of work function, which depend strongly on the packing, by about 0.14 eV (12%) on average, and by up to 1.6 eV."], "members": [{"member": "R = butyl", "rev-vdW-DF2": -1.73, "r²SCAN+rVV10": -1.91, "optB88-vdW": -1.91, "BEEF-vdW": -1.26}, {"member": "R = phenyl", "rev-vdW-DF2": -2.0, "r²SCAN+rVV10": -2.25, "optB88-vdW": -2.19, "BEEF-vdW": -1.49}, {"member": "R = octyl", "rev-vdW-DF2": -1.99, "r²SCAN+rVV10": -2.21, "optB88-vdW": -2.33, "BEEF-vdW": -1.35}, {"member": "R = 1H,1H,2H,2H-perfluorodecyl", "rev-vdW-DF2": -2.14, "r²SCAN+rVV10": -2.5, "optB88-vdW": -2.68, "BEEF-vdW": -1.86}, {"member": "R = dodecyl", "rev-vdW-DF2": -2.31, "r²SCAN+rVV10": -2.48, "optB88-vdW": -2.78, "BEEF-vdW": -1.89}, {"member": "R = octadecyl", "rev-vdW-DF2": -2.82, "r²SCAN+rVV10": -2.98, "optB88-vdW": -3.49, "BEEF-vdW": -2.35}], "agreement": {"margin": 0.1, "all methods": {"on_each_member's_sign": {"agree": 6, "disagree": 0}, "on_each_pair's_order": {"agree": 12, "disagree": 1, "too_close_to_tell": 2}}, "r²SCAN+rVV10 against rev-vdW-DF2": {"on_each_member's_sign": {"agree": 6, "disagree": 0}, "on_each_pair's_order": {"agree": 13, "disagree": 0, "too_close_to_tell": 2}, "mean_difference": -0.223, "mean_absolute_difference_as_percent_of_the_mean_size": 10.3, "mean_absolute_difference_in_changes_between_members_as_percent_of_their_mean_size": 19.5}, "optB88-vdW against rev-vdW-DF2": {"on_each_member's_sign": {"agree": 6, "disagree": 0}, "on_each_pair's_order": {"agree": 13, "disagree": 0, "too_close_to_tell": 2}, "mean_difference": -0.398, "mean_absolute_difference_as_percent_of_the_mean_size": 18.4, "mean_absolute_difference_in_changes_between_members_as_percent_of_their_mean_size": 55.4}, "BEEF-vdW against rev-vdW-DF2": {"on_each_member's_sign": {"agree": 6, "disagree": 0}, "on_each_pair's_order": {"agree": 12, "disagree": 0, "too_close_to_tell": 3}, "mean_difference": 0.465, "mean_absolute_difference_as_percent_of_the_mean_size": 21.5, "mean_absolute_difference_in_changes_between_members_as_percent_of_their_mean_size": 31.6}}}, {"quantity": "the change of work function, in eV", "methods_and_checks": ["Plane-wave PAW DFT in VASP 6.6.1, at 0 K with no vibrations. rev-vdW-DF2 relaxed the structures, and r²SCAN+rVV10, optB88-vdW and BEEF-vdW are single points on those. These calculations missed our marks against measured monolayers, as their changes of work function are off by 69 to 87%, mostly too negative, and their energies are unchecked. A second, harder search of 55 random layers found a packing over 0.1 eV lower for 3 of them, by up to 0.3 eV (16%). It moved their changes of work function, which depend strongly on the packing, by about 0.14 eV (12%) on average, and by up to 1.6 eV."], "members": [{"member": "R = butyl", "rev-vdW-DF2": -0.81, "r²SCAN+rVV10": -0.78, "optB88-vdW": -0.8, "BEEF-vdW": -0.72}, {"member": "R = phenyl", "rev-vdW-DF2": -0.53, "r²SCAN+rVV10": -0.48, "optB88-vdW": -0.53, "BEEF-vdW": -0.44}, {"member": "R = octyl", "rev-vdW-DF2": -1.05, "r²SCAN+rVV10": -1.02, "optB88-vdW": -1.05, "BEEF-vdW": -0.97}, {"member": "R = 1H,1H,2H,2H-perfluorodecyl", "rev-vdW-DF2": -1.01, "r²SCAN+rVV10": -1.0, "optB88-vdW": -1.02, "BEEF-vdW": -0.94}, {"member": "R = dodecyl", "rev-vdW-DF2": -0.55, "r²SCAN+rVV10": -0.5, "optB88-vdW": -0.55, "BEEF-vdW": -0.48}, {"member": "R = octadecyl", "rev-vdW-DF2": -0.55, "r²SCAN+rVV10": -0.49, "optB88-vdW": -0.54, "BEEF-vdW": -0.47}], "agreement": {"margin": 0.3, "all methods": {"on_each_member's_sign": {"agree": 6, "disagree": 0}, "on_each_pair's_order": {"agree": 6, "disagree": 0, "too_close_to_tell": 9}}, "r²SCAN+rVV10 against rev-vdW-DF2": {"on_each_member's_sign": {"agree": 6, "disagree": 0}, "on_each_pair's_order": {"agree": 6, "disagree": 0, "too_close_to_tell": 9}, "mean_difference": 0.0383, "mean_absolute_difference_as_percent_of_the_mean_size": 5.1, "mean_absolute_difference_in_changes_between_members_as_percent_of_their_mean_size": null}, "optB88-vdW against rev-vdW-DF2": {"on_each_member's_sign": {"agree": 6, "disagree": 0}, "on_each_pair's_order": {"agree": 6, "disagree": 0, "too_close_to_tell": 9}, "mean_difference": 0.00167, "mean_absolute_difference_as_percent_of_the_mean_size": 0.7, "mean_absolute_difference_in_changes_between_members_as_percent_of_their_mean_size": null}, "BEEF-vdW against rev-vdW-DF2": {"on_each_member's_sign": {"agree": 6, "disagree": 0}, "on_each_pair's_order": {"agree": 6, "disagree": 0, "too_close_to_tell": 9}, "mean_difference": 0.08, "mean_absolute_difference_as_percent_of_the_mean_size": 10.7, "mean_absolute_difference_in_changes_between_members_as_percent_of_their_mean_size": null}}}]}